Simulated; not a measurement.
{"series": "Wet etching by F⁻, with 1 further water molecule: Si–NHSiH₃, with OH or F on the centre", "what_changes": "the number of F groups on the centre", "about": "These values are gathered from the members' own records, and the series may have further members that aren't given here. A pair of members is compared in the methods that have both. The methods disagree on it if two put it in opposite orders, each by more than any stated margin, and it's otherwise too close to tell if one is within that margin. Signs are counted likewise. A percentage is null where the mean size is within the margin. Agreement between methods doesn't show that they're right.", "quantities": [{"quantity": "the free-energy barrier at 25 °C, in kJ/mol, as the largest rise from the separate reactants, their complex or an intermediate", "methods_and_checks": ["Each cluster is a free molecule, whose name gives the bond that breaks after a dash, or as atoms 1 and 2 of its SMILES, and one step's rate isn't a film's etch rate. The functionals' values are def2-TZVPD single points by PySCF 2.15.1, in SMD water unless another continuum is named, on B3LYP-D4's structures, which a learned potential proposed, and with B3LYP-D4's vibrations. Any CCSD(T) is Psi4 1.11's DLPNO, with MP2's correction to the basis limit and ωB97M-V's solvation. The separate reactants are the cluster alone, and the etchant with its waters, each at 1 mol/L but for water, which is pure. Every method's barrier is along the path whose top is the lowest found by ωB97M-V, though it may start from a minimum beside that path, and every method's highest free energy is on that same path, which needn't be the lowest by the other methods. These calculations missed their check against measurements. ωB97M-V's barriers are 13 kJ/mol (17%) off on average for molecules in water, and order 49 of 53 clearly different pairs rightly, but its differences are about as far off as the measured ones are large. Against films' etch rates it's 27 kJ/mol (30%) off for Si, Ge and their compounds, and 44 (54%) too low for metals' oxides. It orders only 24 of 35 clear pairs of films rightly, and wrongly makes nitride faster than silica in dilute HF, and Ge slower than Si in H₂O₂.", "The continuum alone hydrates a small ion too weakly, so with few waters the separate reactants lie too high, by tens of kJ/mol where there are none, and the levels above them are too low. The barrier can still be much higher, with so little water to carry a proton or hydrate the group that leaves."], "members": [{"member": "Si(OH)₃–NHSiH₃", "note": "Associative.", "ωB97M-V": 47.7, "PBE0-D3(BJ)": 52.1, "r²SCAN-D4": 46.4, "LC-ωPBE-D3(BJ)": 50.0, "CCSD(T)": 49.4, "ωB97M-V in C-PCM": 58.2}, {"member": "SiF₃–NHSiH₃", "note": "Associative. Its record lists a doubt.", "ωB97M-V": 70.5, "PBE0-D3(BJ)": 66.6, "r²SCAN-D4": 59.6, "LC-ωPBE-D3(BJ)": 67.2, "CCSD(T)": 79.1, "ωB97M-V in C-PCM": 67.8}], "agreement": {"margin": 4.0, "all methods": {"on_each_member's_sign": {"agree": 2, "disagree": 0}, "on_each_pair's_order": {"agree": 1, "disagree": 0}}, "PBE0-D3(BJ) against ωB97M-V": {"on_each_member's_sign": {"agree": 2, "disagree": 0}, "on_each_pair's_order": {"agree": 1, "disagree": 0}, "mean_difference": 0.25, "mean_absolute_difference_as_percent_of_the_mean_size": 7.0, "mean_absolute_difference_in_changes_between_members_as_percent_of_their_mean_size": 36.4}, "r²SCAN-D4 against ωB97M-V": {"on_each_member's_sign": {"agree": 2, "disagree": 0}, "on_each_pair's_order": {"agree": 1, "disagree": 0}, "mean_difference": -6.1, "mean_absolute_difference_as_percent_of_the_mean_size": 10.3, "mean_absolute_difference_in_changes_between_members_as_percent_of_their_mean_size": 42.1}, "LC-ωPBE-D3(BJ) against ωB97M-V": {"on_each_member's_sign": {"agree": 2, "disagree": 0}, "on_each_pair's_order": {"agree": 1, "disagree": 0}, "mean_difference": -0.5, "mean_absolute_difference_as_percent_of_the_mean_size": 4.7, "mean_absolute_difference_in_changes_between_members_as_percent_of_their_mean_size": 24.6}, "CCSD(T) against ωB97M-V": {"on_each_member's_sign": {"agree": 2, "disagree": 0}, "on_each_pair's_order": {"agree": 1, "disagree": 0}, "mean_difference": 5.15, "mean_absolute_difference_as_percent_of_the_mean_size": 8.7, "mean_absolute_difference_in_changes_between_members_as_percent_of_their_mean_size": 30.3}, "ωB97M-V in C-PCM against ωB97M-V": {"on_each_member's_sign": {"agree": 2, "disagree": 0}, "on_each_pair's_order": {"agree": 1, "disagree": 0}, "mean_difference": 3.9, "mean_absolute_difference_as_percent_of_the_mean_size": 11.2, "mean_absolute_difference_in_changes_between_members_as_percent_of_their_mean_size": 57.9}}}, {"quantity": "the path's highest free energy above the separate reactants at 25 °C, in kJ/mol", "methods_and_checks": ["Each cluster is a free molecule, whose name gives the bond that breaks after a dash, or as atoms 1 and 2 of its SMILES, and one step's rate isn't a film's etch rate. The functionals' values are def2-TZVPD single points by PySCF 2.15.1, in SMD water unless another continuum is named, on B3LYP-D4's structures, which a learned potential proposed, and with B3LYP-D4's vibrations. Any CCSD(T) is Psi4 1.11's DLPNO, with MP2's correction to the basis limit and ωB97M-V's solvation. The separate reactants are the cluster alone, and the etchant with its waters, each at 1 mol/L but for water, which is pure. Every method's barrier is along the path whose top is the lowest found by ωB97M-V, though it may start from a minimum beside that path, and every method's highest free energy is on that same path, which needn't be the lowest by the other methods. These calculations missed their check against measurements. ωB97M-V's barriers are 13 kJ/mol (17%) off on average for molecules in water, and order 49 of 53 clearly different pairs rightly, but its differences are about as far off as the measured ones are large. Against films' etch rates it's 27 kJ/mol (30%) off for Si, Ge and their compounds, and 44 (54%) too low for metals' oxides. It orders only 24 of 35 clear pairs of films rightly, and wrongly makes nitride faster than silica in dilute HF, and Ge slower than Si in H₂O₂.", "The continuum alone hydrates a small ion too weakly, so with few waters the separate reactants lie too high, by tens of kJ/mol where there are none, and the levels above them are too low. The barrier can still be much higher, with so little water to carry a proton or hydrate the group that leaves."], "members": [{"member": "Si(OH)₃–NHSiH₃", "ωB97M-V": 33.9, "PBE0-D3(BJ)": 34.4, "r²SCAN-D4": 23.5, "LC-ωPBE-D3(BJ)": 40.1, "CCSD(T)": 33.7, "ωB97M-V in C-PCM": 41.2}, {"member": "SiF₃–NHSiH₃", "ωB97M-V": 6.9, "PBE0-D3(BJ)": 9.2, "r²SCAN-D4": 2.4, "LC-ωPBE-D3(BJ)": 12.2, "CCSD(T)": 7.9, "ωB97M-V in C-PCM": 7.7}], "agreement": {"margin": 4.0, "all methods": {"on_each_member's_sign": {"agree": 1, "disagree": 0, "too_close_to_tell": 1}, "on_each_pair's_order": {"agree": 1, "disagree": 0}}, "PBE0-D3(BJ) against ωB97M-V": {"on_each_member's_sign": {"agree": 2, "disagree": 0}, "on_each_pair's_order": {"agree": 1, "disagree": 0}, "mean_difference": 1.4, "mean_absolute_difference_as_percent_of_the_mean_size": 6.9, "mean_absolute_difference_in_changes_between_members_as_percent_of_their_mean_size": 6.7}, "r²SCAN-D4 against ωB97M-V": {"on_each_member's_sign": {"agree": 1, "disagree": 0, "too_close_to_tell": 1}, "on_each_pair's_order": {"agree": 1, "disagree": 0}, "mean_difference": -7.45, "mean_absolute_difference_as_percent_of_the_mean_size": 36.5, "mean_absolute_difference_in_changes_between_members_as_percent_of_their_mean_size": 21.9}, "LC-ωPBE-D3(BJ) against ωB97M-V": {"on_each_member's_sign": {"agree": 2, "disagree": 0}, "on_each_pair's_order": {"agree": 1, "disagree": 0}, "mean_difference": 5.75, "mean_absolute_difference_as_percent_of_the_mean_size": 28.2, "mean_absolute_difference_in_changes_between_members_as_percent_of_their_mean_size": 3.3}, "CCSD(T) against ωB97M-V": {"on_each_member's_sign": {"agree": 2, "disagree": 0}, "on_each_pair's_order": {"agree": 1, "disagree": 0}, "mean_difference": 0.4, "mean_absolute_difference_as_percent_of_the_mean_size": 2.9, "mean_absolute_difference_in_changes_between_members_as_percent_of_their_mean_size": 4.4}, "ωB97M-V in C-PCM against ωB97M-V": {"on_each_member's_sign": {"agree": 2, "disagree": 0}, "on_each_pair's_order": {"agree": 1, "disagree": 0}, "mean_difference": 4.05, "mean_absolute_difference_as_percent_of_the_mean_size": 19.9, "mean_absolute_difference_in_changes_between_members_as_percent_of_their_mean_size": 24.1}}}]}